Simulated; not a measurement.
{"material": "P6₃/mmc SrAgP(10-12) on P4₁2₁2 MgAs₄(101)", "family": "junctions of semiconductors and insulators", "design": {"substrate": "MgAs4", "film": "SrAgP", "fit": 1}, "method": "One abrupt interface between two stoichiometric slabs in vacuum, at 0 K, with the film strained to the substrate. Indices are on the axes of each space group's standard setting. Each crystal was relaxed beforehand in r²SCAN+rVV10 in VASP. The learned potential PET-MAD ranked its faces and endings, and with D3 chose the arrangement, and but for magnetic metals and some other magnets set the film's thinning and inner displacements and each slab's far face, which DFT holds as they are. r²SCAN+rVV10 in our DFT code (PAW, 480 eV, dipole correction) relaxed up to 6 Å on each side of the interface, and the same atoms of each slab alone, for up to three pairs of endings. The values are those of the pair with the highest work of separation less the cost of its two cuts, which is the potential's less what the bare slabs gain in DFT. Band edges are those of the unstrained bulk crystals in HSE06, plus any spin–orbit shift from r²SCAN in VASP, lined up by the atoms' potentials in each slab's middle, and followed to the interface along any field there.", "check_against_measurements": {"summary": "The valence offsets were compared with published measurements on 103 pairs, whatever face was measured, and the conduction offsets on 40, many of them derived from measured gaps. They were 0.91 and 0.93 eV off (root mean square). Half of the valence offsets were within 0.38 eV, but 19 missed by over 1 eV, and the worst by 3.9 eV. Sorted afterwards, those with a face that is said to be made neutral by a partly filled plane, or with a warning of a field, did no better than predicting no change, and those with a gap of over 6 eV were about 1.2 eV off. The work and the dipole are unchecked. About a fifth of the library was added after this comparison: most of its magnets, ordered alloys and semimetals, every crystal of over 24 atoms, and those with Pr, Nd or a noble gas.", "properties": {"valence offset": {"bar": "missed, with a mean error in a change of 0.92 eV, against a bar of 0.35 and 1.76 for predicting no change", "least_change_taken_as_resolved": "0.95 eV"}, "conduction offset": {"bar": "missed, with a mean error in a change of 0.70 eV, against a bar of 0.35 and 1.42 for predicting no change", "least_change_taken_as_resolved": "0.95 eV"}}}, "warnings": ["Nothing tests how far the two crystals would react in time, or whether this interface could be grown. Other faces, endings or oxygen contents can give very different values."], "caution": "Some of these results are doubtful; see the notes after them.", "substrate": {"formula": "MgAs4", "space_group": "P4_12_12", "lattice_lengths_A": [5.401, 5.401, 15.846], "face": "(101)", "cells_in_the_ending": 1, "outer_planes_before_relaxing": "Mg, As₂ at 1.0 Å, MgAs₂ at 1.4 Å, As₂ at 2.3 Å", "on_the_relaxed_bare_face": "each element's outermost atom lies at a depth of 0.0 Å for As and 0.3 Å for Mg", "hse06_gap_eV": 1.4, "r2scan_rvv10_gap_without_spin_orbit_coupling_eV": 1.08, "spin_orbit_coupling_included": true, "bare_ionisation_energy_eV": 5.04, "bare_electron_affinity_eV": 3.64}, "film": {"formula": "SrAgP", "space_group": "P6_3/mmc", "lattice_lengths_A": [4.394, 4.394, 8.251], "face": "(10-12)", "cells_in_the_ending": 1, "outer_planes_before_relaxing": "AgP, Sr₂ at 0.5 Å, AgP at 0.9 Å, AgP at 2.8 Å", "on_the_relaxed_bare_face": "each element's outermost atom lies at a depth of 0.0 Å for Ag, 0.1 Å for Sr and 0.2 Å for P", "note": "The lattice lengths are the unstrained crystal's, and the bare levels the strained film's.", "hse06_gap_eV": 0.94, "r2scan_rvv10_gap_without_spin_orbit_coupling_eV": 0.6, "spin_orbit_coupling_included": true, "bare_ionisation_energy_eV": 3.06, "bare_electron_affinity_eV": 2.11}, "fit": "4 cells of SrAgP(10-12) on 2 of MgAs₄(101), with [10-1-1] along [010], in 180.8 Å² and 392 atoms; the film is strained by −3.8% and −4.8% in the plane and +3.6% along its normal", "values": {"valence_offset_eV": 0.73, "conduction_offset_eV": 0.27, "work_of_separation_J_per_m2": 1.18, "shortest_distance_across_A": 2.36, "interface_dipole_eV": -1.25, "alignment": "staggered (type II), with the lower conduction edge in MgAs₄ and the higher valence edge in SrAgP"}, "standard_errors": {}, "definitions": {"valence_offset_eV": "The film's valence edge less the substrate's.", "conduction_offset_eV": "The film's conduction edge less the substrate's.", "work_of_separation_J_per_m2": "The energy to part the interface into two relaxed slabs, with the film still strained.", "shortest_distance_across_A": "The shortest distance between an atom of the substrate and one of the film.", "interface_dipole_eV": "How far joining raises the film's levels against the substrate's, from where a common vacuum level puts them."}, "search": ["the learned potential PET-MAD, with D3's dispersion, relaxed 48 placings of 3 pairs of endings, and has a work of separation of 1.24 J/m² for this one", "MgAs₄ ends, before relaxing and in one cell of its face, in Mg, As₂ at 1.0 Å, MgAs₂ at 1.4 Å, As₂ at 2.3 Å", "SrAgP ends, before relaxing and in one cell of its face, in AgP, Sr₂ at 0.5 Å, AgP at 0.9 Å, AgP at 2.8 Å"], "other_endings": ["in the same DFT with MgAs₄ ending in As, Mg at 0.9 Å, MgAs at 1.3 Å, As₂ at 1.7 Å (the cut goes through a plane of MgAs₂, and leaves it partly filled, with As), which ranks 0.21 J/m² behind: valence offset +0.53 eV, conduction offset +0.07 eV, dipole −1.26 eV and work of separation 0.99 J/m², with a bare ionisation energy of 4.84 eV for MgAs₄ and P–As nearest across (its joined cell's furthest atom, of Ag, moved 2.10 Å; less sure, for next to no gap in the joined cell, states deep in a bare slab's gap, a rearranged joined cell, a rearranged bare slab and the start of a reaction or of mixing)", "in the same DFT with MgAs₄ ending in Mg, As at 0.4 Å, Mg at 1.3 Å, As at 1.6 Å (the cut goes through a plane of MgAs₂, and leaves it partly filled, with As), which ranks 0.25 J/m² behind: valence offset +0.49 eV, conduction offset +0.03 eV, dipole −1.63 eV and work of separation 0.90 J/m², with a bare ionisation energy of 5.18 eV for MgAs₄ and P–Mg nearest across (its joined cell's furthest atom, of Sr, moved 2.23 Å; less sure, for a field in a slab, next to no gap in the joined cell, states deep in a bare slab's gap and a rearranged joined cell)"], "bonding": "shortest distance across 2.36 Å (P–As, the film's atom first); contacts within 1.17 times their covalent radii and 0.7 Å of both atoms' shortest: P–As 0.6 per nm² at 2.36 Å, P–Mg 1.7 per nm² at 2.44–2.76 Å, Ag–As 2.2 per nm² at 2.53–2.82 Å, Ag–Mg 1.7 per nm² at 2.70–3.12 Å, Sr–As 5.5 per nm² at 2.93–3.55 Å", "structure": {"cell_A": [[10.801, 0.0, 0.0], [0.0, 16.741, 0.0], [0.0, 0.0, 61.44]], "symbols": "Mg As As Mg As As As As As As As As As As As As Mg As As Mg Mg As As Mg As As As As As As As As As As As As Mg As As Mg Mg As As Mg As As As As As As As As As As As As Mg As As Mg Mg As As Mg As As As As As As As As As As As As Mg As As Mg Mg As As Mg As As As As As As As As As As As As Mg As As Mg Mg As As Mg As As As As As As As As As As As As Mg As As Mg Mg As As Mg As As As As As As As As As As As As Mg As As Mg Mg As As Mg As As As As As As As As As As As As Mg As As Mg Mg As As Mg As As As As As As As As As As As As Mg As As Mg Mg As As Mg As As As As As As As As As As As As Mg As As Mg Ag P Sr Sr Ag P Ag P Sr Sr Ag P Ag P Sr Sr Ag P Ag P Sr Sr Ag P Ag P Sr Sr Ag P Ag P Sr Sr Ag P Ag P Sr Sr Ag P Ag P Sr Sr Ag P Ag P Sr Sr Ag P Ag P Sr Sr Ag P Ag P Sr Sr Ag P Ag P Sr Sr Ag P Ag P Sr Sr Ag P Ag P Sr Sr Ag P Ag P Sr Sr Ag P Ag P Sr Sr Ag P Ag P Sr Sr Ag P Ag P Sr Sr Ag P Ag P Sr Sr Ag P Ag P Sr Sr Ag P Ag P Sr Sr Ag P Ag P Sr Sr Ag P Ag P Sr Sr Ag P Ag P Sr Sr Ag P Ag P Sr Sr Ag P Ag P Sr Sr Ag P Ag P Sr Sr Ag P Ag P Sr Sr Ag P Ag P Sr Sr Ag P Ag P Sr Sr Ag P Ag P Sr Sr Ag P Ag P Sr Sr Ag P", "substrate_atoms": 200, "positions_from_the_learned_potential_A": [[0.98, 0.73, 7.19], [10.63, 2.98, 6.91], [0.35, 9.46, 8.11], [1.52, 4.72, 7.92], [4.9, 15.33, 7.69], [3.16, 6.9, 7.64], [3.27, 0.22, 8.46], [5.27, 11.66, 8.59], [1.87, 12.97, 9.03], [2.43, 8.66, 9.15], [4.89, 6.1, 9.15], [4.6, 2.19, 9.13], [2.62, 3.39, 9.86], [0.44, 14.8, 9.88], [0.49, 7.89, 10.46], [2.22, 16.32, 10.56], [4.31, 10.13, 10.78], [3.62, 5.21, 11.05], [2.82, 12.31, 11.16], [1.04, 1.89, 11.36], [3.82, 14.71, 12.03], [0.12, 4.32, 12.21], [0.95, 11.47, 12.44], [1.63, 6.55, 12.61], [4.86, 0.36, 12.86], [3.24, 8.73, 12.87], [3.06, 1.87, 13.48], [5.28, 13.22, 13.75], [1.75, 14.67, 14.2], [2.34, 10.5, 14.24], [5.04, 7.9, 14.28], [4.45, 3.73, 14.32], [2.58, 5.19, 14.77], [0.36, 16.54, 15.04], [0.54, 9.68, 15.66], [2.16, 1.31, 15.66], [4.33, 11.86, 15.91], [3.65, 6.94, 16.08], [2.82, 14.09, 16.31], [1.07, 3.67, 16.45], [3.77, 16.48, 17.19], [0.12, 6.06, 17.33], [0.95, 13.21, 17.56], [1.63, 8.29, 17.72], [4.86, 2.1, 17.98], [3.24, 10.47, 17.98], [3.06, 3.61, 18.59], [5.28, 14.96, 18.86], [1.75, 16.42, 19.31], [2.34, 12.24, 19.36], [5.04, 9.65, 19.39], [4.45, 5.48, 19.43], [2.58, 6.93, 19.88], [0.36, 1.54, 20.15], [0.54, 11.42, 20.77], [2.16, 3.05, 20.77], [4.33, 13.6, 21.02], [3.65, 8.68, 21.19], [2.82, 15.83, 21.42], [1.07, 5.41, 21.56], [3.77, 1.48, 22.3], [0.12, 7.81, 22.44], [0.95, 14.95, 22.67], [1.63, 10.03, 22.84], [4.86, 3.84, 23.09], [3.24, 12.21, 23.09], [3.06, 5.36, 23.7], [5.28, 16.7, 23.97], [1.75, 1.42, 24.43], [2.34, 13.99, 24.47], [5.04, 11.39, 24.5], [4.45, 7.22, 24.54], [2.58, 8.68, 24.99], [0.36, 3.28, 25.26], [0.54, 13.16, 25.88], [2.16, 4.79, 25.88], [4.33, 15.34, 26.13], [3.65, 10.43, 26.3], [2.85, 0.8, 26.49], [1.05, 7.2, 26.63], [3.82, 3.22, 27.3], [0.12, 9.57, 27.6], [0.99, 16.6, 27.69], [1.68, 11.81, 28.02], [4.91, 5.62, 28.16], [3.34, 13.95, 28.34], [3.07, 7.14, 28.71], [5.28, 1.7, 28.99], [1.73, 3.04, 29.15], [2.33, 15.73, 29.61], [5.29, 13.32, 29.71], [4.38, 8.96, 29.68], [2.71, 10.63, 30.29], [0.47, 4.94, 29.99], [0.47, 14.94, 31.02], [2.12, 6.47, 30.81], [4.24, 0.41, 31.15], [4.62, 11.73, 31.45], [2.21, 2.1, 31.25], [3.56, 4.31, 31.62], [6.38, 0.73, 7.19], [5.22, 2.98, 6.91], [5.75, 9.46, 8.11], [6.92, 4.72, 7.92], [10.3, 15.33, 7.69], [8.56, 6.9, 7.64], [8.67, 0.22, 8.46], [10.67, 11.66, 8.59], [7.27, 12.97, 9.03], [7.83, 8.66, 9.15], [10.29, 6.1, 9.15], [10.0, 2.19, 9.13], [8.02, 3.39, 9.86], [5.84, 14.8, 9.88], [5.89, 7.89, 10.46], [7.62, 16.32, 10.56], [9.71, 10.13, 10.78], [9.02, 5.21, 11.05], [8.22, 12.31, 11.16], [6.44, 1.89, 11.36], [9.22, 14.71, 12.03], [5.52, 4.32, 12.21], [6.35, 11.47, 12.44], [7.03, 6.55, 12.61], [10.26, 0.36, 12.86], [8.64, 8.73, 12.87], [8.46, 1.87, 13.48], [10.68, 13.22, 13.75], [7.15, 14.67, 14.2], [7.74, 10.5, 14.24], [10.44, 7.9, 14.28], [9.86, 3.73, 14.32], [7.98, 5.19, 14.77], [5.76, 16.54, 15.04], [5.94, 9.68, 15.66], [7.56, 1.31, 15.66], [9.73, 11.86, 15.91], [9.05, 6.94, 16.08], [8.22, 14.09, 16.31], [6.47, 3.67, 16.45], [9.17, 16.48, 17.19], [5.52, 6.06, 17.33], [6.35, 13.21, 17.56], [7.03, 8.29, 17.72], [10.26, 2.1, 17.98], [8.64, 10.47, 17.98], [8.46, 3.61, 18.59], [10.68, 14.96, 18.86], [7.15, 16.42, 19.31], [7.74, 12.24, 19.36], [10.44, 9.65, 19.39], [9.86, 5.48, 19.43], [7.98, 6.93, 19.88], [5.76, 1.54, 20.15], [5.94, 11.42, 20.77], [7.56, 3.05, 20.77], [9.73, 13.6, 21.02], [9.05, 8.68, 21.19], [8.22, 15.83, 21.42], [6.47, 5.41, 21.56], [9.17, 1.48, 22.3], [5.52, 7.81, 22.44], [6.35, 14.95, 22.67], [7.03, 10.03, 22.84], [10.26, 3.84, 23.09], [8.64, 12.21, 23.09], [8.46, 5.36, 23.7], [10.68, 16.7, 23.97], [7.15, 1.42, 24.43], [7.74, 13.99, 24.47], [10.44, 11.39, 24.5], [9.86, 7.22, 24.54], [7.98, 8.68, 24.99], [5.76, 3.28, 25.26], [5.94, 13.16, 25.88], [7.56, 4.79, 25.88], [9.73, 15.34, 26.13], [9.05, 10.43, 26.3], [8.2, 0.79, 26.49], [6.47, 7.2, 26.69], [9.13, 3.2, 27.23], [5.49, 9.59, 27.59], [6.36, 16.64, 27.77], [7.07, 11.86, 27.91], [10.15, 5.63, 27.99], [8.73, 13.99, 28.25], [8.48, 7.15, 28.87], [10.61, 1.69, 28.74], [7.23, 3.04, 29.48], [7.83, 15.8, 29.57], [10.41, 13.05, 29.75], [9.87, 8.99, 29.73], [7.89, 10.38, 29.94], [5.85, 4.91, 30.29], [6.12, 15.1, 31.16], [7.69, 6.39, 31.09], [9.83, 0.5, 30.96], [8.76, 12.11, 31.35], [7.78, 2.24, 31.72], [9.51, 4.37, 31.76], [0.8, 8.65, 54.5], [6.38, 10.75, 54.44], [8.43, 8.65, 54.53], [3.2, 10.75, 54.06], [5.42, 8.66, 53.69], [10.78, 6.56, 53.77], [8.96, 10.75, 51.99], [3.65, 8.65, 51.82], [5.97, 10.75, 51.29], [0.49, 8.65, 51.26], [2.83, 6.56, 50.8], [8.28, 8.66, 50.74], [6.56, 8.65, 48.92], [1.18, 10.75, 48.95], [3.45, 8.65, 48.43], [8.85, 10.74, 48.43], [0.34, 8.65, 47.94], [5.72, 6.56, 47.9], [4.08, 10.75, 46.02], [9.5, 8.65, 46.05], [0.97, 10.74, 45.53], [6.37, 8.65, 45.53], [8.66, 6.56, 45.04], [3.24, 8.65, 45.0], [1.59, 8.65, 43.12], [7.01, 10.75, 43.15], [9.28, 8.65, 42.63], [3.88, 10.74, 42.63], [6.17, 8.65, 42.14], [0.75, 6.56, 42.1], [9.91, 10.75, 40.22], [4.53, 8.65, 40.25], [6.8, 10.74, 39.73], [1.4, 8.65, 39.73], [3.69, 6.56, 39.24], [9.07, 8.65, 39.21], [7.42, 8.68, 37.29], [1.96, 10.75, 37.48], [4.31, 8.66, 36.9], [9.71, 10.7, 36.75], [1.34, 8.74, 36.11], [6.54, 6.56, 36.48], [4.84, 10.73, 34.6], [10.19, 8.67, 34.47], [1.74, 6.6, 33.81], [6.35, 8.96, 32.27], [9.33, 6.72, 33.32], [3.77, 8.68, 33.83], [0.8, 12.84, 54.5], [6.38, 14.93, 54.44], [8.43, 12.84, 54.53], [3.2, 14.93, 54.06], [5.42, 12.84, 53.69], [10.78, 10.75, 53.77], [8.96, 14.93, 51.99], [3.65, 12.84, 51.82], [5.97, 14.93, 51.29], [0.49, 12.84, 51.26], [2.83, 10.74, 50.8], [8.28, 12.84, 50.74], [6.56, 12.84, 48.92], [1.18, 14.93, 48.95], [3.45, 12.84, 48.43], [8.85, 14.93, 48.43], [0.34, 12.84, 47.94], [5.72, 10.75, 47.9], [4.08, 14.93, 46.02], [9.5, 12.84, 46.05], [0.97, 14.93, 45.53], [6.37, 12.84, 45.53], [8.66, 10.75, 45.04], [3.24, 12.84, 45.0], [1.59, 12.84, 43.12], [7.01, 14.93, 43.15], [9.28, 12.84, 42.63], [3.88, 14.93, 42.63], [6.17, 12.84, 42.14], [0.75, 10.75, 42.1], [9.91, 14.93, 40.22], [4.53, 12.84, 40.25], [6.8, 14.93, 39.73], [1.4, 12.84, 39.73], [3.69, 10.75, 39.24], [9.07, 12.84, 39.21], [7.43, 12.83, 37.35], [2.03, 14.89, 37.39], [4.3, 12.83, 36.87], [9.72, 14.87, 36.81], [1.24, 12.77, 36.28], [6.53, 10.77, 36.41], [4.93, 14.83, 34.35], [10.28, 12.8, 34.55], [1.72, 10.68, 33.29], [7.23, 12.81, 33.98], [9.5, 10.63, 33.27], [3.92, 12.75, 33.46], [0.8, 0.28, 54.5], [6.38, 2.38, 54.44], [8.43, 0.28, 54.53], [3.2, 2.38, 54.06], [5.42, 0.28, 53.69], [10.78, 14.93, 53.77], [8.96, 2.38, 51.99], [3.65, 0.28, 51.82], [5.97, 2.38, 51.29], [0.49, 0.28, 51.26], [2.83, 14.93, 50.8], [8.28, 0.29, 50.74], [6.56, 0.28, 48.92], [1.18, 2.38, 48.95], [3.45, 0.28, 48.43], [8.85, 2.37, 48.43], [0.34, 0.28, 47.94], [5.72, 14.93, 47.9], [4.08, 2.38, 46.02], [9.5, 0.28, 46.05], [0.97, 2.37, 45.53], [6.37, 0.28, 45.53], [8.66, 14.93, 45.04], [3.24, 0.28, 45.0], [1.59, 0.28, 43.12], [7.01, 2.38, 43.15], [9.28, 0.28, 42.63], [3.88, 2.37, 42.63], [6.17, 0.28, 42.14], [0.75, 14.93, 42.1], [9.91, 2.38, 40.22], [4.53, 0.28, 40.25], [6.8, 2.37, 39.73], [1.4, 0.28, 39.73], [3.69, 14.93, 39.24], [9.07, 0.28, 39.21], [7.44, 0.24, 37.31], [1.97, 2.39, 37.42], [4.31, 0.25, 36.82], [9.71, 2.39, 36.84], [1.2, 0.24, 36.39], [6.56, 14.89, 36.31], [4.94, 2.36, 34.48], [10.22, 0.23, 34.6], [1.82, 14.91, 33.85], [7.18, 0.22, 33.98], [9.66, 14.9, 33.32], [3.96, 0.26, 33.73], [0.8, 4.47, 54.5], [6.38, 6.56, 54.44], [8.43, 4.47, 54.53], [3.2, 6.56, 54.06], [5.42, 4.47, 53.69], [10.78, 2.38, 53.77], [8.96, 6.56, 51.99], [3.65, 4.47, 51.82], [5.97, 6.56, 51.29], [0.49, 4.47, 51.26], [2.83, 2.37, 50.8], [8.28, 4.47, 50.74], [6.56, 4.47, 48.92], [1.18, 6.56, 48.95], [3.45, 4.47, 48.43], [8.85, 6.56, 48.43], [0.34, 4.47, 47.94], [5.72, 2.38, 47.9], [4.08, 6.56, 46.02], [9.5, 4.47, 46.05], [0.97, 6.56, 45.53], [6.37, 4.47, 45.53], [8.66, 2.38, 45.04], [3.24, 4.47, 45.0], [1.59, 4.47, 43.12], [7.01, 6.56, 43.15], [9.28, 4.47, 42.63], [3.88, 6.56, 42.63], [6.17, 4.47, 42.14], [0.75, 2.38, 42.1], [9.91, 6.56, 40.22], [4.53, 4.47, 40.25], [6.8, 6.56, 39.73], [1.4, 4.47, 39.73], [3.69, 2.38, 39.24], [9.07, 4.47, 39.21], [7.43, 4.46, 37.36], [1.94, 6.62, 37.46], [4.3, 4.49, 36.94], [9.71, 6.65, 36.79], [1.22, 4.55, 36.32], [6.59, 2.36, 36.39], [4.97, 6.73, 34.54], [10.2, 4.55, 34.44], [1.85, 2.38, 34.14], [7.1, 4.5, 34.11], [9.71, 2.31, 33.46], [3.93, 4.56, 34.03]], "relaxed_positions_A": [[0.98, 0.73, 7.19], [10.63, 2.98, 6.91], [0.35, 9.46, 8.11], [1.52, 4.72, 7.92], [4.9, 15.33, 7.69], [3.16, 6.9, 7.64], [3.27, 0.22, 8.46], [5.27, 11.66, 8.59], [1.87, 12.97, 9.03], [2.43, 8.66, 9.15], [4.89, 6.1, 9.15], [4.6, 2.19, 9.13], [2.62, 3.39, 9.86], [0.44, 14.8, 9.88], [0.49, 7.89, 10.46], [2.22, 16.32, 10.56], [4.31, 10.13, 10.78], [3.62, 5.21, 11.05], [2.82, 12.31, 11.16], [1.04, 1.89, 11.36], [3.82, 14.71, 12.03], [0.12, 4.32, 12.21], [0.95, 11.47, 12.44], [1.63, 6.55, 12.61], [4.86, 0.36, 12.86], [3.24, 8.73, 12.87], [3.06, 1.87, 13.48], [5.28, 13.22, 13.75], [1.75, 14.67, 14.2], [2.34, 10.5, 14.24], [5.04, 7.9, 14.28], [4.45, 3.73, 14.32], [2.58, 5.19, 14.77], [0.36, 16.54, 15.04], [0.54, 9.68, 15.66], [2.16, 1.31, 15.66], [4.33, 11.86, 15.91], [3.65, 6.94, 16.08], [2.82, 14.09, 16.31], [1.07, 3.67, 16.45], [3.77, 16.48, 17.19], [0.12, 6.06, 17.33], [0.95, 13.21, 17.56], [1.63, 8.29, 17.72], [4.86, 2.1, 17.98], [3.24, 10.47, 17.98], [3.06, 3.61, 18.59], [5.28, 14.96, 18.86], [1.75, 16.42, 19.31], [2.34, 12.24, 19.36], [5.04, 9.65, 19.39], [4.45, 5.48, 19.43], [2.58, 6.93, 19.88], [0.36, 1.54, 20.15], [0.54, 11.42, 20.77], [2.16, 3.05, 20.77], [4.33, 13.6, 21.02], [3.65, 8.68, 21.19], [2.82, 15.83, 21.42], [1.07, 5.41, 21.56], [3.77, 1.48, 22.3], [0.12, 7.81, 22.44], [0.95, 14.95, 22.67], [1.63, 10.03, 22.84], [4.86, 3.84, 23.09], [3.24, 12.21, 23.09], [3.06, 5.36, 23.7], [5.28, 16.7, 23.97], [1.75, 1.42, 24.43], [2.34, 13.99, 24.47], [5.04, 11.39, 24.5], [4.45, 7.22, 24.54], [2.58, 8.68, 24.99], [0.36, 3.28, 25.26], [0.54, 13.16, 25.88], [2.16, 4.79, 25.88], [4.33, 15.34, 26.13], [3.65, 10.43, 26.3], [2.85, 0.79, 26.49], [1.04, 7.2, 26.64], [3.83, 3.2, 27.3], [0.11, 9.57, 27.63], [0.99, 16.58, 27.7], [1.71, 11.8, 28.04], [4.92, 5.61, 28.2], [3.35, 13.96, 28.36], [3.08, 7.13, 28.76], [5.26, 1.67, 29.01], [1.74, 3.03, 29.15], [2.32, 15.73, 29.63], [5.29, 13.35, 29.74], [4.41, 8.96, 29.7], [2.75, 10.62, 30.32], [0.49, 4.94, 29.98], [0.47, 14.95, 31.07], [2.12, 6.47, 30.84], [4.23, 0.41, 31.21], [4.65, 11.73, 31.47], [2.25, 2.16, 31.26], [3.61, 4.35, 31.68], [6.38, 0.73, 7.19], [5.22, 2.98, 6.91], [5.75, 9.46, 8.11], [6.92, 4.72, 7.92], [10.3, 15.33, 7.69], [8.56, 6.9, 7.64], [8.67, 0.22, 8.46], [10.67, 11.66, 8.59], [7.27, 12.97, 9.03], [7.83, 8.66, 9.15], [10.29, 6.1, 9.15], [10.0, 2.19, 9.13], [8.02, 3.39, 9.86], [5.84, 14.8, 9.88], [5.89, 7.89, 10.46], [7.62, 16.32, 10.56], [9.71, 10.13, 10.78], [9.02, 5.21, 11.05], [8.22, 12.31, 11.16], [6.44, 1.89, 11.36], [9.22, 14.71, 12.03], [5.52, 4.32, 12.21], [6.35, 11.47, 12.44], [7.03, 6.55, 12.61], [10.26, 0.36, 12.86], [8.64, 8.73, 12.87], [8.46, 1.87, 13.48], [10.68, 13.22, 13.75], [7.15, 14.67, 14.2], [7.74, 10.5, 14.24], [10.44, 7.9, 14.28], [9.86, 3.73, 14.32], [7.98, 5.19, 14.77], [5.76, 16.54, 15.04], [5.94, 9.68, 15.66], [7.56, 1.31, 15.66], [9.73, 11.86, 15.91], [9.05, 6.94, 16.08], [8.22, 14.09, 16.31], [6.47, 3.67, 16.45], [9.17, 16.48, 17.19], [5.52, 6.06, 17.33], [6.35, 13.21, 17.56], [7.03, 8.29, 17.72], [10.26, 2.1, 17.98], [8.64, 10.47, 17.98], [8.46, 3.61, 18.59], [10.68, 14.96, 18.86], [7.15, 16.42, 19.31], [7.74, 12.24, 19.36], [10.44, 9.65, 19.39], [9.86, 5.48, 19.43], [7.98, 6.93, 19.88], [5.76, 1.54, 20.15], [5.94, 11.42, 20.77], [7.56, 3.05, 20.77], [9.73, 13.6, 21.02], [9.05, 8.68, 21.19], [8.22, 15.83, 21.42], [6.47, 5.41, 21.56], [9.17, 1.48, 22.3], [5.52, 7.81, 22.44], [6.35, 14.95, 22.67], [7.03, 10.03, 22.84], [10.26, 3.84, 23.09], [8.64, 12.21, 23.09], [8.46, 5.36, 23.7], [10.68, 16.7, 23.97], [7.15, 1.42, 24.43], [7.74, 13.99, 24.47], [10.44, 11.39, 24.5], [9.86, 7.22, 24.54], [7.98, 8.68, 24.99], [5.76, 3.28, 25.26], [5.94, 13.16, 25.88], [7.56, 4.79, 25.88], [9.73, 15.34, 26.13], [9.05, 10.43, 26.3], [8.2, 0.8, 26.5], [6.48, 7.21, 26.7], [9.13, 3.2, 27.24], [5.5, 9.6, 27.6], [6.37, 16.63, 27.78], [7.07, 11.85, 27.92], [10.13, 5.64, 28.01], [8.74, 13.98, 28.28], [8.48, 7.16, 28.93], [10.62, 1.67, 28.74], [7.2, 3.01, 29.52], [7.85, 15.8, 29.6], [10.44, 13.07, 29.78], [9.88, 9.02, 29.77], [7.89, 10.4, 29.96], [5.88, 4.92, 30.32], [6.11, 15.12, 31.19], [7.73, 6.36, 31.14], [9.84, 0.54, 30.99], [8.8, 12.1, 31.39], [7.8, 2.24, 31.76], [9.56, 4.37, 31.8], [0.76, 8.64, 54.58], [6.34, 10.74, 54.52], [8.39, 8.64, 54.62], [3.16, 10.74, 54.15], [5.38, 8.64, 53.78], [10.74, 6.55, 53.85], [8.93, 10.74, 52.08], [3.61, 8.64, 51.9], [5.94, 10.73, 51.38], [0.45, 8.64, 51.34], [2.79, 6.55, 50.88], [8.25, 8.64, 50.82], [6.52, 8.64, 49.0], [1.14, 10.74, 49.03], [3.41, 8.64, 48.51], [8.81, 10.73, 48.51], [0.3, 8.64, 48.02], [5.68, 6.55, 47.98], [4.04, 10.74, 46.1], [9.46, 8.64, 46.13], [0.93, 10.73, 45.61], [6.33, 8.64, 45.61], [8.62, 6.55, 45.12], [3.2, 8.64, 45.08], [1.56, 8.64, 43.2], [6.98, 10.74, 43.23], [9.25, 8.64, 42.71], [3.85, 10.73, 42.71], [6.14, 8.64, 42.22], [0.72, 6.55, 42.19], [9.88, 10.74, 40.3], [4.49, 8.64, 40.33], [6.76, 10.73, 39.81], [1.36, 8.64, 39.81], [3.66, 6.55, 39.32], [9.04, 8.64, 39.29], [7.41, 8.68, 37.37], [1.94, 10.74, 37.55], [4.3, 8.65, 36.97], [9.7, 10.7, 36.83], [1.32, 8.72, 36.2], [6.54, 6.55, 36.53], [4.85, 10.72, 34.64], [10.19, 8.68, 34.58], [1.74, 6.6, 33.87], [6.37, 8.95, 32.33], [9.32, 6.75, 33.39], [3.76, 8.67, 33.89], [0.76, 12.83, 54.58], [6.34, 14.92, 54.52], [8.39, 12.83, 54.62], [3.16, 14.92, 54.15], [5.38, 12.83, 53.78], [10.74, 10.74, 53.85], [8.93, 14.92, 52.08], [3.61, 12.83, 51.9], [5.94, 14.92, 51.38], [0.45, 12.83, 51.34], [2.79, 10.73, 50.88], [8.25, 12.83, 50.82], [6.52, 12.83, 49.0], [1.14, 14.92, 49.03], [3.41, 12.83, 48.51], [8.81, 14.92, 48.51], [0.3, 12.83, 48.02], [5.68, 10.74, 47.98], [4.04, 14.92, 46.1], [9.46, 12.83, 46.13], [0.93, 14.92, 45.61], [6.33, 12.83, 45.61], [8.62, 10.74, 45.12], [3.2, 12.83, 45.08], [1.56, 12.83, 43.2], [6.98, 14.92, 43.23], [9.25, 12.83, 42.71], [3.85, 14.92, 42.71], [6.14, 12.83, 42.22], [0.72, 10.74, 42.19], [9.88, 14.92, 40.3], [4.49, 12.83, 40.33], [6.76, 14.92, 39.81], [1.36, 12.83, 39.81], [3.66, 10.74, 39.32], [9.04, 12.83, 39.29], [7.42, 12.83, 37.42], [2.0, 14.88, 37.45], [4.28, 12.82, 36.92], [9.7, 14.86, 36.88], [1.23, 12.77, 36.32], [6.52, 10.76, 36.46], [4.97, 14.81, 34.33], [10.28, 12.77, 34.61], [1.72, 10.67, 33.32], [7.25, 12.74, 34.03], [9.51, 10.55, 33.26], [3.93, 12.73, 33.48], [0.76, 0.27, 54.58], [6.34, 2.37, 54.52], [8.39, 0.27, 54.62], [3.16, 2.37, 54.15], [5.38, 0.27, 53.78], [10.74, 14.92, 53.85], [8.93, 2.37, 52.08], [3.61, 0.27, 51.9], [5.94, 2.36, 51.38], [0.45, 0.27, 51.34], [2.79, 14.92, 50.88], [8.25, 0.27, 50.82], [6.52, 0.27, 49.0], [1.14, 2.37, 49.03], [3.41, 0.27, 48.51], [8.81, 2.36, 48.51], [0.3, 0.27, 48.02], [5.68, 14.92, 47.98], [4.04, 2.37, 46.1], [9.46, 0.27, 46.13], [0.93, 2.36, 45.61], [6.33, 0.27, 45.61], [8.62, 14.92, 45.12], [3.2, 0.27, 45.08], [1.56, 0.27, 43.2], [6.98, 2.37, 43.23], [9.25, 0.27, 42.71], [3.85, 2.36, 42.71], [6.14, 0.27, 42.22], [0.72, 14.92, 42.19], [9.88, 2.37, 40.3], [4.49, 0.27, 40.33], [6.76, 2.36, 39.81], [1.36, 0.27, 39.81], [3.66, 14.92, 39.32], [9.04, 0.27, 39.29], [7.43, 0.22, 37.38], [1.94, 2.37, 37.47], [4.29, 0.23, 36.87], [9.69, 2.38, 36.91], [1.18, 0.23, 36.41], [6.55, 14.87, 36.34], [4.93, 2.34, 34.54], [10.18, 0.21, 34.64], [1.84, 14.89, 33.89], [7.17, 0.22, 34.04], [9.67, 14.85, 33.38], [3.95, 0.24, 33.77], [0.76, 4.46, 54.58], [6.34, 6.55, 54.52], [8.39, 4.46, 54.62], [3.16, 6.55, 54.15], [5.38, 4.46, 53.78], [10.74, 2.37, 53.85], [8.93, 6.55, 52.08], [3.61, 4.46, 51.9], [5.94, 6.55, 51.38], [0.45, 4.46, 51.34], [2.79, 2.36, 50.88], [8.25, 4.46, 50.82], [6.52, 4.46, 49.0], [1.14, 6.55, 49.03], [3.41, 4.46, 48.51], [8.81, 6.55, 48.51], [0.3, 4.46, 48.02], [5.68, 2.37, 47.98], [4.04, 6.55, 46.1], [9.46, 4.46, 46.13], [0.93, 6.55, 45.61], [6.33, 4.46, 45.61], [8.62, 2.36, 45.12], [3.2, 4.46, 45.08], [1.56, 4.46, 43.2], [6.98, 6.55, 43.23], [9.25, 4.46, 42.71], [3.85, 6.55, 42.71], [6.14, 4.46, 42.22], [0.72, 2.37, 42.19], [9.88, 6.55, 40.3], [4.49, 4.46, 40.33], [6.76, 6.55, 39.81], [1.36, 4.46, 39.81], [3.66, 2.36, 39.32], [9.04, 4.46, 39.29], [7.42, 4.45, 37.43], [1.91, 6.6, 37.52], [4.28, 4.48, 37.01], [9.69, 6.64, 36.86], [1.2, 4.53, 36.35], [6.58, 2.34, 36.44], [4.97, 6.71, 34.6], [10.19, 4.56, 34.48], [1.85, 2.37, 34.16], [7.08, 4.5, 34.16], [9.7, 2.31, 33.55], [3.91, 4.54, 34.1]], "largest_force_eV_per_A": 0.023}, "notes_on_the_results": {"warnings": ["In the slab of SrAgP, the elements' potentials have shifted from the bulk's by amounts that differ by 0.42 eV, and their mean places its edges.", "Alone, the slab of SrAgP has states deep in its gap, as a face that isn't fully reconstructed does. Its bare levels, the dipole and the work may therefore be far from a real surface's, and so may the line-up where the crystals hardly bond.", "The joined cell has rearranged, moving an atom of Sr in SrAgP by 1.9 Å, and another search could end elsewhere."]}, "run_times": ["structure search with the learned potential PET-MAD and D3 (392 atoms): 1,432 s on 16 vCPUs (Intel Xeon).", "r²SCAN+rVV10 potentials and edges of a bulk crystal in our DFT code, 2 runs (6 to 20 atoms): 4 to 9 s each on 16 vCPUs (AMD EPYC).", "HSE06 band edges of a bulk crystal in our DFT code, 2 runs (6 to 20 atoms): 20 to 27 s each on 16 vCPUs (AMD EPYC, Intel Xeon).", "r²SCAN+rVV10 relaxation of a slab in our DFT code, 3 runs (392 atoms): 1,715 to 2,477 s each on 60 vCPUs (AMD EPYC).", "r²SCAN+rVV10 single point of a slab in our DFT code, 3 runs (392 atoms): 658 to 865 s each on 60 vCPUs (AMD EPYC).", "r²SCAN+rVV10 relaxation of a slab in our DFT code, 4 runs (192 to 200 atoms): 377 to 853 s each on 16 vCPUs (AMD EPYC).", "r²SCAN+rVV10 single point of a slab in our DFT code, 4 runs (192 to 200 atoms): 162 to 320 s each on 16 vCPUs (AMD EPYC, Intel Xeon)."]}